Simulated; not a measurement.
{"material": "Cmcm MgTi₂O₅(110) on P2/c ScTaO₄(010)", "family": "junctions of semiconductors and insulators", "design": {"substrate": "ScTaO4", "film": "MgTi2O5", "fit": 1}, "method": "One abrupt interface between two stoichiometric slabs in vacuum, at 0 K, with the film strained to the substrate. Indices are on the axes of each space group's standard setting. Each crystal was relaxed beforehand in r²SCAN+rVV10 in VASP. The learned potential PET-MAD ranked its faces and endings, and with D3 chose the arrangement, and but for magnetic metals and some other magnets set the film's thinning and inner displacements and each slab's far face, which DFT holds as they are. r²SCAN+rVV10 in our DFT code (PAW, 480 eV, dipole correction) relaxed up to 6 Å on each side of the interface, and the same atoms of each slab alone, for up to three pairs of endings. The values are those of the pair with the highest work of separation less the cost of its two cuts, which is the potential's less what the bare slabs gain in DFT. Band edges are those of the unstrained bulk crystals in HSE06, plus any spin–orbit shift from r²SCAN in VASP, lined up by the atoms' potentials in each slab's middle, and followed to the interface along any field there.", "check_against_measurements": {"summary": "The valence offsets were compared with published measurements on 103 pairs, whatever face was measured, and the conduction offsets on 40, many of them derived from measured gaps. They were 0.91 and 0.93 eV off (root mean square). Half of the valence offsets were within 0.38 eV, but 19 missed by over 1 eV, and the worst by 3.9 eV. Sorted afterwards, those with a face that is said to be made neutral by a partly filled plane, or with a warning of a field, did no better than predicting no change, and those with a gap of over 6 eV were about 1.2 eV off. The work and the dipole are unchecked. About a fifth of the library was added after this comparison: most of its magnets, ordered alloys and semimetals, every crystal of over 24 atoms, and those with Pr, Nd or a noble gas.", "properties": {"valence offset": {"bar": "missed, with a mean error in a change of 0.92 eV, against a bar of 0.35 and 1.76 for predicting no change", "least_change_taken_as_resolved": "0.95 eV"}, "conduction offset": {"bar": "missed, with a mean error in a change of 0.70 eV, against a bar of 0.35 and 1.42 for predicting no change", "least_change_taken_as_resolved": "0.95 eV"}}}, "known_limit": "Our DFT code often warns that a k-mesh, which is shifted off Γ, lacks the crystal's symmetry. For 107 bulk crystals with that warning, the HSE06 gaps were within 0.1 eV of VASP's. Its effect on the slabs is untested.", "warnings": ["Nothing tests how far the two crystals would react in time, or whether this interface could be grown. Other faces, endings or oxygen contents can give very different values."], "substrate": {"formula": "ScTaO4", "space_group": "P2/c", "lattice_lengths_A": [4.803, 5.675, 5.108], "face": "(010)", "cells_in_the_ending": 1, "outer_planes_before_relaxing": "O₂, Sc at 0.4 Å, Ta at 1.2 Å, O₂ at 1.6 Å", "on_the_relaxed_bare_face": "each element's outermost atom lies at a depth of 0.0 Å for O, 0.6 Å for Sc and 1.1 Å for Ta", "hse06_gap_eV": 5.79, "r2scan_rvv10_gap_without_spin_orbit_coupling_eV": 4.66, "spin_orbit_coupling_included": true, "bare_ionisation_energy_eV": 8.11, "bare_electron_affinity_eV": 2.32}, "film": {"formula": "MgTi2O5", "space_group": "Cmcm", "lattice_lengths_A": [3.732, 9.705, 9.969], "face": "(110)", "cells_in_the_ending": 1, "outer_planes_before_relaxing": "O₂, MgTi₂O at 0.5 Å, O₂ at 0.9 Å, O₂ at 1.3 Å", "on_the_relaxed_bare_face": "each element's outermost atom lies at a depth of 0.0 Å for O, 0.3 Å for Mg and 0.7 Å for Ti", "note": "The lattice lengths are the unstrained crystal's, and the bare levels the strained film's.", "hse06_gap_eV": 4.45, "r2scan_rvv10_gap_without_spin_orbit_coupling_eV": 3.23, "spin_orbit_coupling_included": false, "bare_ionisation_energy_eV": 7.68, "bare_electron_affinity_eV": 3.23}, "fit": "1 cell of MgTi₂O₅(110) on 2 of ScTaO₄(010), with [1-10] along [001], in 49.1 Å² and 192 atoms; the film is strained by −1.1% and −4.2% in the plane and +2.5% along its normal", "values": {"valence_offset_eV": 0.47, "conduction_offset_eV": -0.87, "work_of_separation_J_per_m2": 1.41, "shortest_distance_across_A": 2.01, "interface_dipole_eV": 0.04, "alignment": "straddling (type I), with the lower conduction edge in MgTi₂O₅ and the higher valence edge in MgTi₂O₅"}, "standard_errors": {}, "definitions": {"valence_offset_eV": "The film's valence edge less the substrate's.", "conduction_offset_eV": "The film's conduction edge less the substrate's.", "work_of_separation_J_per_m2": "The energy to part the interface into two relaxed slabs, with the film still strained.", "shortest_distance_across_A": "The shortest distance between an atom of the substrate and one of the film.", "interface_dipole_eV": "How far joining raises the film's levels against the substrate's, from where a common vacuum level puts them."}, "search": ["the learned potential PET-MAD, with D3's dispersion, relaxed 32 placings, and has a work of separation of 1.47 J/m² for this one", "ScTaO₄ ends, before relaxing and in one cell of its face, in O₂, Sc at 0.4 Å, Ta at 1.2 Å, O₂ at 1.6 Å", "MgTi₂O₅ ends, before relaxing and in one cell of its face, in O₂, MgTi₂O at 0.5 Å, O₂ at 0.9 Å, O₂ at 1.3 Å"], "other_endings": [], "bonding": "shortest distance across 2.01 Å (O–Sc, the film's atom first); contacts within 1.17 times their covalent radii and 0.7 Å of both atoms' shortest: O–Sc 6.1 per nm² at 2.01–2.70 Å, Mg–O 2.0 per nm² at 2.04 Å, Ti–O 6.1 per nm² at 2.17–2.63 Å", "structure": {"cell_A": [[0.13, 5.107, 0.0], [-9.607, 0.0, 0.0], [0.0, 0.0, 56.0]], "symbols": "O O Sc Ta O O O O Ta Sc O O O O Sc Ta O O O O Ta Sc O O O O Sc Ta O O O O Ta Sc O O O O Sc Ta O O O O Ta Sc O O O O Sc Ta O O O O Ta Sc O O O O Sc Ta O O O O Ta Sc O O O O Sc Ta O O O O Ta Sc O O O O Sc Ta O O O O Ta Sc O O O O O Mg Ti Ti O O O O Ti Ti Mg O O O O O O Mg Ti Ti O O O O Ti Ti Mg O O O O O O Mg Ti Ti O O O O Ti Ti Mg O O O O O O Mg Ti Ti O O O O Ti Ti Mg O O O O O O Mg Ti Ti O O O O Ti Ti Mg O O O O O O Mg Ti Ti O O O O Ti Ti Mg O O O", "substrate_atoms": 96, "positions_from_the_learned_potential_A": [[-3.51, 2.29, 6.6], [-1.24, 0.28, 6.6], [0.09, 3.84, 7.21], [-2.38, 1.28, 7.68], [-3.36, 4.84, 8.22], [-1.26, 2.83, 8.22], [-1.33, 0.29, 9.37], [-3.41, 2.27, 9.37], [-2.3, 3.83, 9.83], [-9.57, 1.28, 10.59], [-1.06, 3.02, 10.98], [-3.55, 4.64, 10.99], [-3.62, 2.07, 12.26], [-1.12, 0.48, 12.26], [0.1, 3.83, 12.62], [-2.37, 1.28, 13.44], [-3.33, 4.78, 13.85], [-1.28, 2.88, 13.85], [-1.35, 0.33, 15.05], [-3.39, 2.23, 15.05], [-2.3, 3.83, 15.46], [0.03, 1.28, 16.28], [-1.06, 3.04, 16.64], [-3.55, 4.62, 16.64], [-3.62, 2.07, 17.94], [-1.12, 0.48, 17.94], [0.1, 3.83, 18.29], [-2.37, 1.28, 19.12], [-3.33, 4.78, 19.53], [-1.28, 2.88, 19.53], [-1.35, 0.33, 20.72], [-3.39, 2.23, 20.72], [-2.3, 3.83, 21.13], [0.03, 1.28, 21.96], [-1.06, 3.04, 22.31], [-3.55, 4.62, 22.31], [-3.6, 2.06, 23.65], [-1.12, 0.48, 23.66], [0.08, 3.82, 23.97], [-2.38, 1.26, 24.83], [-3.28, 4.73, 25.18], [-1.27, 2.84, 25.29], [-1.38, 0.31, 26.51], [-3.4, 2.14, 26.49], [-2.37, 3.79, 26.85], [0.01, 1.3, 27.6], [-1.17, 3.11, 28.15], [-3.75, 4.52, 27.9], [-8.31, 2.29, 6.6], [-6.05, 0.28, 6.6], [-4.71, 3.84, 7.21], [-7.18, 1.28, 7.68], [-8.17, 4.84, 8.22], [-6.06, 2.83, 8.22], [-6.14, 0.29, 9.37], [-8.22, 2.27, 9.37], [-7.11, 3.83, 9.83], [-4.77, 1.28, 10.59], [-5.86, 3.02, 10.98], [-8.35, 4.64, 10.99], [-8.42, 2.07, 12.26], [-5.93, 0.48, 12.26], [-4.71, 3.83, 12.62], [-7.17, 1.28, 13.44], [-8.13, 4.78, 13.85], [-6.08, 2.88, 13.85], [-6.15, 0.33, 15.05], [-8.2, 2.23, 15.05], [-7.11, 3.83, 15.46], [-4.77, 1.28, 16.28], [-5.86, 3.04, 16.64], [-8.35, 4.62, 16.64], [-8.42, 2.07, 17.94], [-5.93, 0.48, 17.94], [-4.71, 3.83, 18.29], [-7.17, 1.28, 19.12], [-8.13, 4.78, 19.53], [-6.08, 2.88, 19.53], [-6.15, 0.33, 20.72], [-8.2, 2.23, 20.72], [-7.11, 3.83, 21.13], [-4.77, 1.28, 21.96], [-5.86, 3.04, 22.31], [-8.35, 4.62, 22.31], [-8.43, 2.08, 23.59], [-5.93, 0.48, 23.56], [-4.69, 3.84, 23.94], [-7.17, 1.26, 24.74], [-8.12, 4.78, 25.12], [-6.06, 2.87, 25.12], [-6.07, 0.33, 26.28], [-8.19, 2.23, 26.39], [-7.03, 3.81, 26.71], [-4.9, 1.25, 27.68], [-5.94, 3.0, 27.97], [-8.11, 4.81, 27.83], [-0.79, 1.59, 49.4], [-4.51, 1.6, 49.4], [-7.44, 2.45, 49.25], [-2.63, 2.51, 49.06], [-5.7, 2.98, 48.72], [-9.18, 2.98, 48.72], [-1.29, 3.97, 48.8], [-3.91, 3.94, 48.79], [-8.69, 4.65, 48.09], [-6.07, 4.69, 48.14], [-4.46, 0.38, 47.97], [-0.91, 0.39, 47.96], [-7.49, 0.86, 47.55], [-2.68, 1.16, 47.55], [-9.21, 2.02, 47.18], [-5.72, 2.02, 47.17], [-0.87, 0.13, 45.9], [-4.51, 0.12, 45.91], [-7.48, 0.94, 45.55], [-2.67, 1.14, 45.54], [-5.69, 1.73, 45.22], [-9.25, 1.73, 45.23], [-1.37, 2.56, 44.98], [-3.93, 2.5, 44.92], [-8.71, 3.31, 44.53], [-6.13, 3.35, 44.57], [-4.37, 4.13, 44.28], [-0.83, 4.13, 44.27], [-7.4, 4.71, 44.05], [-2.6, 4.94, 43.98], [-9.33, 0.66, 43.66], [-5.71, 0.65, 43.66], [-0.8, 3.91, 42.33], [-4.41, 3.91, 42.33], [-7.4, 4.73, 42.01], [-2.59, 4.96, 41.94], [-5.76, 0.44, 41.71], [-9.3, 0.44, 41.72], [-1.41, 1.22, 41.36], [-3.98, 1.23, 41.43], [-8.75, 2.03, 41.06], [-6.17, 2.02, 40.99], [-4.4, 2.81, 40.71], [-0.86, 2.81, 40.7], [-7.44, 3.4, 40.47], [-2.63, 3.62, 40.41], [-9.23, 4.45, 40.09], [-5.61, 4.44, 40.09], [-0.83, 2.59, 38.76], [-4.45, 2.6, 38.76], [-7.43, 3.42, 38.44], [-2.63, 3.64, 38.37], [-5.66, 4.23, 38.14], [-9.2, 4.23, 38.15], [-1.31, 5.01, 37.79], [-3.89, 5.02, 37.86], [-8.78, 0.72, 37.49], [-6.21, 0.71, 37.42], [-4.43, 1.5, 37.14], [-0.89, 1.49, 37.13], [-7.47, 2.08, 36.9], [-2.66, 2.31, 36.84], [-9.26, 3.13, 36.52], [-5.65, 3.13, 36.52], [-0.86, 1.28, 35.19], [-4.48, 1.28, 35.19], [-7.46, 2.1, 34.87], [-2.66, 2.33, 34.8], [-5.7, 2.92, 34.56], [-9.22, 2.92, 34.58], [-1.36, 3.72, 34.3], [-3.93, 3.65, 34.15], [-8.69, 4.5, 33.92], [-6.13, 4.55, 33.95], [-4.5, 0.19, 33.55], [-0.96, 0.18, 33.6], [-7.53, 0.77, 33.32], [-2.73, 0.99, 33.26], [-9.27, 1.83, 32.99], [-5.69, 1.82, 32.93], [-0.7, 5.07, 31.72], [-4.59, 0.06, 31.58], [-7.56, 0.85, 31.24], [-2.82, 1.17, 31.24], [-5.81, 1.64, 30.97], [-9.37, 1.64, 31.05], [-1.45, 2.53, 31.06], [-4.07, 2.27, 30.03], [-8.82, 3.12, 30.12], [-6.16, 3.37, 30.7], [-4.45, 4.09, 29.88], [-0.97, 4.03, 30.12], [-7.48, 4.55, 29.76], [-2.65, 4.71, 30.01], [-0.16, 0.62, 29.48], [-5.83, 0.43, 29.33]], "relaxed_positions_A": [[-3.51, 2.29, 6.6], [-1.24, 0.28, 6.6], [0.09, 3.84, 7.21], [-2.38, 1.28, 7.68], [-3.36, 4.84, 8.22], [-1.26, 2.83, 8.22], [-1.33, 0.29, 9.37], [-3.41, 2.27, 9.37], [-2.3, 3.83, 9.83], [-9.57, 1.28, 10.59], [-1.06, 3.02, 10.98], [-3.55, 4.64, 10.99], [-3.62, 2.07, 12.26], [-1.12, 0.48, 12.26], [0.1, 3.83, 12.62], [-2.37, 1.28, 13.44], [-3.33, 4.78, 13.85], [-1.28, 2.88, 13.85], [-1.35, 0.33, 15.05], [-3.39, 2.23, 15.05], [-2.3, 3.83, 15.46], [0.03, 1.28, 16.28], [-1.06, 3.04, 16.64], [-3.55, 4.62, 16.64], [-3.62, 2.07, 17.94], [-1.12, 0.48, 17.94], [0.1, 3.83, 18.29], [-2.37, 1.28, 19.12], [-3.33, 4.78, 19.53], [-1.28, 2.88, 19.53], [-1.35, 0.33, 20.72], [-3.39, 2.23, 20.72], [-2.3, 3.83, 21.13], [0.03, 1.28, 21.96], [-1.06, 3.04, 22.31], [-3.55, 4.62, 22.31], [-3.6, 2.06, 23.65], [-1.12, 0.48, 23.66], [0.08, 3.82, 23.98], [-2.38, 1.26, 24.84], [-3.29, 4.73, 25.18], [-1.27, 2.85, 25.29], [-1.37, 0.32, 26.51], [-3.4, 2.15, 26.49], [-2.36, 3.79, 26.85], [0.01, 1.3, 27.61], [-1.18, 3.1, 28.16], [-3.74, 4.53, 27.9], [-8.31, 2.29, 6.6], [-6.05, 0.28, 6.6], [-4.71, 3.84, 7.21], [-7.18, 1.28, 7.68], [-8.17, 4.84, 8.22], [-6.06, 2.83, 8.22], [-6.14, 0.29, 9.37], [-8.22, 2.27, 9.37], [-7.11, 3.83, 9.83], [-4.77, 1.28, 10.59], [-5.86, 3.02, 10.98], [-8.35, 4.64, 10.99], [-8.42, 2.07, 12.26], [-5.93, 0.48, 12.26], [-4.71, 3.83, 12.62], [-7.17, 1.28, 13.44], [-8.13, 4.78, 13.85], [-6.08, 2.88, 13.85], [-6.15, 0.33, 15.05], [-8.2, 2.23, 15.05], [-7.11, 3.83, 15.46], [-4.77, 1.28, 16.28], [-5.86, 3.04, 16.64], [-8.35, 4.62, 16.64], [-8.42, 2.07, 17.94], [-5.93, 0.48, 17.94], [-4.71, 3.83, 18.29], [-7.17, 1.28, 19.12], [-8.13, 4.78, 19.53], [-6.08, 2.88, 19.53], [-6.15, 0.33, 20.72], [-8.2, 2.23, 20.72], [-7.11, 3.83, 21.13], [-4.77, 1.28, 21.96], [-5.86, 3.04, 22.31], [-8.35, 4.62, 22.31], [-8.43, 2.08, 23.6], [-5.93, 0.48, 23.56], [-4.69, 3.84, 23.95], [-7.17, 1.26, 24.75], [-8.12, 4.78, 25.13], [-6.06, 2.87, 25.12], [-6.06, 0.34, 26.29], [-8.19, 2.23, 26.4], [-7.03, 3.81, 26.71], [-4.9, 1.25, 27.68], [-5.92, 3.01, 27.98], [-8.1, 4.82, 27.84], [-0.81, 1.59, 49.41], [-4.53, 1.59, 49.41], [-7.45, 2.45, 49.26], [-2.64, 2.5, 49.08], [-5.71, 2.97, 48.73], [-9.19, 2.97, 48.73], [-1.3, 3.96, 48.81], [-3.93, 3.94, 48.8], [-8.7, 4.64, 48.1], [-6.09, 4.68, 48.15], [-4.47, 0.37, 47.98], [-0.93, 0.38, 47.98], [-7.51, 0.86, 47.57], [-2.7, 1.15, 47.56], [-9.22, 2.01, 47.19], [-5.74, 2.02, 47.19], [-0.88, 0.13, 45.91], [-4.53, 0.11, 45.92], [-7.5, 0.93, 45.56], [-2.68, 1.13, 45.55], [-5.7, 1.73, 45.23], [-9.27, 1.72, 45.24], [-1.38, 2.55, 44.99], [-3.94, 2.5, 44.94], [-8.73, 3.3, 44.54], [-6.15, 3.35, 44.59], [-4.38, 4.12, 44.29], [-0.84, 4.12, 44.28], [-7.42, 4.71, 44.06], [-2.61, 4.93, 43.99], [-9.34, 0.65, 43.67], [-5.72, 0.65, 43.67], [-0.81, 3.9, 42.34], [-4.43, 3.91, 42.34], [-7.41, 4.73, 42.02], [-2.61, 4.95, 41.96], [-5.77, 0.43, 41.72], [-9.31, 0.43, 41.74], [-1.42, 1.21, 41.38], [-4.0, 1.22, 41.44], [-8.76, 2.03, 41.07], [-6.19, 2.02, 41.0], [-4.41, 2.81, 40.72], [-0.87, 2.8, 40.71], [-7.45, 3.39, 40.49], [-2.64, 3.61, 40.42], [-9.24, 4.44, 40.1], [-5.63, 4.44, 40.1], [-0.84, 2.58, 38.77], [-4.46, 2.59, 38.77], [-7.44, 3.41, 38.45], [-2.64, 3.64, 38.39], [-5.68, 4.22, 38.15], [-9.21, 4.22, 38.17], [-1.33, 5.0, 37.81], [-3.9, 5.01, 37.87], [-8.8, 0.71, 37.5], [-6.22, 0.7, 37.43], [-4.45, 1.49, 37.15], [-0.91, 1.49, 37.14], [-7.48, 2.08, 36.92], [-2.68, 2.3, 36.85], [-9.28, 3.13, 36.53], [-5.66, 3.12, 36.53], [-0.88, 1.27, 35.2], [-4.49, 1.28, 35.2], [-7.48, 2.09, 34.88], [-2.67, 2.32, 34.82], [-5.71, 2.91, 34.58], [-9.23, 2.91, 34.59], [-1.37, 3.71, 34.29], [-3.94, 3.65, 34.16], [-8.7, 4.49, 33.93], [-6.15, 4.54, 33.96], [-4.52, 0.18, 33.56], [-0.97, 0.17, 33.62], [-7.54, 0.77, 33.33], [-2.74, 0.98, 33.28], [-9.28, 1.82, 33.0], [-5.71, 1.82, 32.94], [-0.71, 5.07, 31.73], [-4.6, 0.05, 31.6], [-7.57, 0.85, 31.24], [-2.82, 1.14, 31.25], [-5.82, 1.62, 31.0], [-9.38, 1.63, 31.06], [-1.46, 2.52, 31.06], [-4.07, 2.26, 30.05], [-8.83, 3.12, 30.13], [-6.16, 3.35, 30.69], [-4.46, 4.07, 29.88], [-0.97, 4.02, 30.13], [-7.48, 4.54, 29.77], [-2.67, 4.69, 30.02], [-0.18, 0.61, 29.49], [-5.83, 0.44, 29.34]], "largest_force_eV_per_A": 0.013}, "run_times": ["structure search with the learned potential PET-MAD and D3 (192 atoms): 311 s on 16 vCPUs (AMD EPYC).", "r²SCAN+rVV10 potentials and edges of a bulk crystal in our DFT code, 2 runs (12 to 16 atoms): 5 to 15 s each on 16 vCPUs (AMD EPYC, Intel Xeon).", "HSE06 band edges of a bulk crystal in our DFT code, 2 runs (12 to 16 atoms): 11 to 21 s each on 16 vCPUs (AMD EPYC, Intel Xeon).", "r²SCAN+rVV10 relaxation of a slab in our DFT code, 3 runs (96 to 192 atoms): 122 to 820 s each on 16 vCPUs (Intel Xeon).", "r²SCAN+rVV10 single point of a slab in our DFT code, 3 runs (96 to 192 atoms): 35 to 150 s each on 16 vCPUs (AMD EPYC, Intel Xeon)."]}